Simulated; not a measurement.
{"series": "Wet etching by F⁻, with 3 further water molecules: Si(SiH₃)–SiH₃, with H or F on the centre", "what_changes": "the number of F groups on the centre", "about": "These values are gathered from the members' own records, and the series may have further members that aren't given here. A pair of members is compared in the methods that have both. The methods disagree on it if two put it in opposite orders, each by more than any stated margin, and it's otherwise too close to tell if one is within that margin. Signs are counted likewise. A percentage is null where the mean size is within the margin. Agreement between methods doesn't show that they're right.", "quantities": [{"quantity": "the free-energy barrier at 25 °C, in kJ/mol, as the largest rise from the separate reactants, their complex or an intermediate", "methods_and_checks": ["Each cluster is a free molecule, whose name gives the bond that breaks after a dash, or as atoms 1 and 2 of its SMILES, and one step's rate isn't a film's etch rate. The functionals' values are def2-TZVPD single points by PySCF 2.15.1, in SMD water unless another continuum is named, on B3LYP-D4's structures, which a learned potential proposed, and with B3LYP-D4's vibrations. Any CCSD(T) is Psi4 1.11's DLPNO, with MP2's correction to the basis limit and ωB97M-V's solvation. The separate reactants are the cluster alone, and the etchant with its waters, each at 1 mol/L but for water, which is pure. Every method's barrier is along the path whose top is the lowest found by ωB97M-V, though it may start from a minimum beside that path, and every method's highest free energy is on that same path, which needn't be the lowest by the other methods. These calculations missed their check against measurements. ωB97M-V's barriers are 13 kJ/mol (17%) off on average for molecules in water, and order 49 of 53 clearly different pairs rightly, but its differences are about as far off as the measured ones are large. Against films' etch rates it's 27 kJ/mol (30%) off for Si, Ge and their compounds, and 44 (54%) too low for metals' oxides. It orders only 24 of 35 clear pairs of films rightly, and wrongly makes nitride faster than silica in dilute HF, and Ge slower than Si in H₂O₂."], "members": [{"member": "SiH₂(SiH₃)–SiH₃", "note": "Associative. Its record lists a doubt.", "ωB97M-V": 98.0, "PBE0-D3(BJ)": 107.7, "r²SCAN-D4": 103.8, "LC-ωPBE-D3(BJ)": 122.0, "CCSD(T)": 110.4, "ωB97M-V in C-PCM": 94.7}, {"member": "Si(SiH₃)F₂–SiH₃", "note": "Associative.", "ωB97M-V": 56.6, "PBE0-D3(BJ)": 59.9, "r²SCAN-D4": 54.7, "LC-ωPBE-D3(BJ)": 74.2, "CCSD(T)": 58.7, "ωB97M-V in C-PCM": 55.6}], "agreement": {"margin": 4.0, "all methods": {"on_each_member's_sign": {"agree": 2, "disagree": 0}, "on_each_pair's_order": {"agree": 1, "disagree": 0}}, "PBE0-D3(BJ) against ωB97M-V": {"on_each_member's_sign": {"agree": 2, "disagree": 0}, "on_each_pair's_order": {"agree": 1, "disagree": 0}, "mean_difference": 6.5, "mean_absolute_difference_as_percent_of_the_mean_size": 8.4, "mean_absolute_difference_in_changes_between_members_as_percent_of_their_mean_size": 15.5}, "r²SCAN-D4 against ωB97M-V": {"on_each_member's_sign": {"agree": 2, "disagree": 0}, "on_each_pair's_order": {"agree": 1, "disagree": 0}, "mean_difference": 1.95, "mean_absolute_difference_as_percent_of_the_mean_size": 5.0, "mean_absolute_difference_in_changes_between_members_as_percent_of_their_mean_size": 18.6}, "LC-ωPBE-D3(BJ) against ωB97M-V": {"on_each_member's_sign": {"agree": 2, "disagree": 0}, "on_each_pair's_order": {"agree": 1, "disagree": 0}, "mean_difference": 20.8, "mean_absolute_difference_as_percent_of_the_mean_size": 26.9, "mean_absolute_difference_in_changes_between_members_as_percent_of_their_mean_size": 15.5}, "CCSD(T) against ωB97M-V": {"on_each_member's_sign": {"agree": 2, "disagree": 0}, "on_each_pair's_order": {"agree": 1, "disagree": 0}, "mean_difference": 7.25, "mean_absolute_difference_as_percent_of_the_mean_size": 9.4, "mean_absolute_difference_in_changes_between_members_as_percent_of_their_mean_size": 24.9}, "ωB97M-V in C-PCM against ωB97M-V": {"on_each_member's_sign": {"agree": 2, "disagree": 0}, "on_each_pair's_order": {"agree": 1, "disagree": 0}, "mean_difference": -2.15, "mean_absolute_difference_as_percent_of_the_mean_size": 2.8, "mean_absolute_difference_in_changes_between_members_as_percent_of_their_mean_size": 5.6}}}, {"quantity": "the path's highest free energy above the separate reactants at 25 °C, in kJ/mol", "methods_and_checks": ["Each cluster is a free molecule, whose name gives the bond that breaks after a dash, or as atoms 1 and 2 of its SMILES, and one step's rate isn't a film's etch rate. The functionals' values are def2-TZVPD single points by PySCF 2.15.1, in SMD water unless another continuum is named, on B3LYP-D4's structures, which a learned potential proposed, and with B3LYP-D4's vibrations. Any CCSD(T) is Psi4 1.11's DLPNO, with MP2's correction to the basis limit and ωB97M-V's solvation. The separate reactants are the cluster alone, and the etchant with its waters, each at 1 mol/L but for water, which is pure. Every method's barrier is along the path whose top is the lowest found by ωB97M-V, though it may start from a minimum beside that path, and every method's highest free energy is on that same path, which needn't be the lowest by the other methods. These calculations missed their check against measurements. ωB97M-V's barriers are 13 kJ/mol (17%) off on average for molecules in water, and order 49 of 53 clearly different pairs rightly, but its differences are about as far off as the measured ones are large. Against films' etch rates it's 27 kJ/mol (30%) off for Si, Ge and their compounds, and 44 (54%) too low for metals' oxides. It orders only 24 of 35 clear pairs of films rightly, and wrongly makes nitride faster than silica in dilute HF, and Ge slower than Si in H₂O₂."], "members": [{"member": "SiH₂(SiH₃)–SiH₃", "ωB97M-V": 98.0, "PBE0-D3(BJ)": 107.7, "r²SCAN-D4": 103.8, "LC-ωPBE-D3(BJ)": 122.0, "CCSD(T)": 110.4, "ωB97M-V in C-PCM": 94.7}, {"member": "Si(SiH₃)F₂–SiH₃", "ωB97M-V": 46.7, "PBE0-D3(BJ)": 58.1, "r²SCAN-D4": 47.1, "LC-ωPBE-D3(BJ)": 72.6, "CCSD(T)": 56.4, "ωB97M-V in C-PCM": 42.1}], "agreement": {"margin": 4.0, "all methods": {"on_each_member's_sign": {"agree": 2, "disagree": 0}, "on_each_pair's_order": {"agree": 1, "disagree": 0}}, "PBE0-D3(BJ) against ωB97M-V": {"on_each_member's_sign": {"agree": 2, "disagree": 0}, "on_each_pair's_order": {"agree": 1, "disagree": 0}, "mean_difference": 10.6, "mean_absolute_difference_as_percent_of_the_mean_size": 14.6, "mean_absolute_difference_in_changes_between_members_as_percent_of_their_mean_size": 3.3}, "r²SCAN-D4 against ωB97M-V": {"on_each_member's_sign": {"agree": 2, "disagree": 0}, "on_each_pair's_order": {"agree": 1, "disagree": 0}, "mean_difference": 3.1, "mean_absolute_difference_as_percent_of_the_mean_size": 4.3, "mean_absolute_difference_in_changes_between_members_as_percent_of_their_mean_size": 10.5}, "LC-ωPBE-D3(BJ) against ωB97M-V": {"on_each_member's_sign": {"agree": 2, "disagree": 0}, "on_each_pair's_order": {"agree": 1, "disagree": 0}, "mean_difference": 24.9, "mean_absolute_difference_as_percent_of_the_mean_size": 34.5, "mean_absolute_difference_in_changes_between_members_as_percent_of_their_mean_size": 3.7}, "CCSD(T) against ωB97M-V": {"on_each_member's_sign": {"agree": 2, "disagree": 0}, "on_each_pair's_order": {"agree": 1, "disagree": 0}, "mean_difference": 11.1, "mean_absolute_difference_as_percent_of_the_mean_size": 15.3, "mean_absolute_difference_in_changes_between_members_as_percent_of_their_mean_size": 5.3}, "ωB97M-V in C-PCM against ωB97M-V": {"on_each_member's_sign": {"agree": 2, "disagree": 0}, "on_each_pair's_order": {"agree": 1, "disagree": 0}, "mean_difference": -3.95, "mean_absolute_difference_as_percent_of_the_mean_size": 5.5, "mean_absolute_difference_in_changes_between_members_as_percent_of_their_mean_size": 2.5}}}]}